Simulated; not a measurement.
{"series": "Ni in place of Ta at the dislocations of Ta", "what_changes": "the dislocation", "about": "These values are gathered from the members' own records, and the series may have further members that aren't given here. A pair of members is compared in the methods that have both. The methods disagree on it if two put it in opposite orders, each by more than any stated margin, and it's otherwise too close to tell if one is within that margin. Signs are counted likewise. A percentage is null where the mean size is within the margin. Agreement between methods doesn't show that they're right.", "quantities": [{"quantity": "the binding energy at the best place found, in eV (positive for attraction)", "methods_and_checks": ["Plane-wave PAW DFT, on periodic arrays of dislocations 1 to 4 nm apart. PBEsol relaxed the structures, or RPBE those of Fe, Co and Ni, and the other methods are single points. This kind of calculation narrowly missed its check against measurements. r²SCAN gave 9 of 13 bindings within a factor of 1.5 (median error 18%), while H in Al, N in Fe, O in Ta and Ag in Al were 36 to 70% too weak. Differences between like cases had 13 of 16 signs right, but a median error of 53%, where 50% was allowed. That covers only the hosts Al, Fe, Ni, Cu, Ag, Ta and W."], "members": [{"member": "1/2⟨111⟩ 71° mixed dislocation", "PBEsol": 0.95, "r²SCAN": 1.04, "RPBE": 0.92}, {"member": "1/2⟨111⟩ edge dislocation", "PBEsol": 0.88, "r²SCAN": 0.92, "RPBE": 0.81}, {"member": "1/2⟨111⟩ screw dislocation", "PBEsol": 0.15, "r²SCAN": 0.16, "RPBE": 0.15}, {"member": "⟨100⟩ edge dislocation", "PBEsol": 1.76, "r²SCAN": 1.84, "RPBE": 1.62}], "agreement": {"margin": 0.03, "all methods": {"on_each_member's_sign": {"agree": 4, "disagree": 0}, "on_each_pair's_order": {"agree": 6, "disagree": 0}}, "r²SCAN against PBEsol": {"on_each_member's_sign": {"agree": 4, "disagree": 0}, "on_each_pair's_order": {"agree": 6, "disagree": 0}, "mean_difference": 0.055, "mean_absolute_difference_as_percent_of_the_mean_size": 5.9, "mean_absolute_difference_in_changes_between_members_as_percent_of_their_mean_size": 5.7}, "RPBE against PBEsol": {"on_each_member's_sign": {"agree": 4, "disagree": 0}, "on_each_pair's_order": {"agree": 6, "disagree": 0}, "mean_difference": -0.06, "mean_absolute_difference_as_percent_of_the_mean_size": 6.4, "mean_absolute_difference_in_changes_between_members_as_percent_of_their_mean_size": 9.4}}}]}